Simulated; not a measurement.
{"formula": "YNiSn3", "space_group": "I4mm", "property": "Bader charges", "method": {"name": "r²SCAN, with Bader's analysis of the density", "program": "our DFT code", "known_error": "In our tests on over 100 crystals, our DFT code's and VASP's mean charges of an element differed by 0.01 e in the median, and by about 0.3 e at most, in perchlorates, where our DFT code's match a calculation with all the electrons."}, "notes": ["Sites are numbered by element in the order of the structure's list, and are given only where an element's atoms differ by 0.05 e or more.", "A Bader charge is not an oxidation state: in a salt it's usually smaller, and in an alloy it also counts how the atoms share the space.", "Our own script averages the atoms' charges, and gives any maximum of the density on a bond between two like atoms of a non-metal or metalloid to those atoms.", "Electrons between the atoms, as in an electride, count as an atom's unless the density has a maximum there.", "The values leave out spin–orbit coupling."], "caution": "The crystal's structure or ground state is in some doubt; see the notes after the results.", "structure": {"cell": {"a": 4.723, "c": 10.465}, "sites": [["Y", "2a", 0, 0, 0], ["Ni", "2a", 0, 0, 0.3056], ["Sn", "2a", 0, 0, 0.5393], ["Sn", "4b", 0, 0.5, 0.2266]], "relaxed_in": "r²SCAN", "starting_structure": "a guess, made by putting other elements into a known structure and scaling its cell"}, "values": {"mean_charges_e": {"Y": 1.63, "Ni": -0.62, "Sn": -0.34}, "charges_of_unlike_sites_e": {"Sn1": -0.65, "Sn2": -0.18}, "mean_basin_volumes_Å3": {"Y": 18.8, "Ni": 16.4, "Sn": 27.2}}, "ground_state": {"method": "r²SCAN", "program": "our DFT code", "energy_above_hull_meV_per_atom": 162, "magnetic_order": "none"}, "notes_on_the_results": {"notes": ["The remaining notes are on the crystal's structure and ground state.", "The crystal's relaxation moved far from the starting structure.", "Another structure of this formula, one built by analogy with a form of YNiGe₃, in space group Cmmm, lies 148 meV per atom below the crystal."]}, "run_times": {"this_property": ["Our DFT code, r²SCAN single point with Bader charges (5 atoms, 864 k-points): 56 s on 4 vCPUs (Intel Xeon)."]}}